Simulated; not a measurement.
{"material": "Pm-3m VRh₃(110) on F-43m BN(110)", "family": "metals on semiconductors and insulators", "design": {"substrate": "BN F-43m", "film": "VRh3", "fit": 1}, "method": "One abrupt interface between two stoichiometric slabs in vacuum, at 0 K, with the film strained to the substrate. Indices are on the axes of each space group's standard setting. Each crystal was relaxed beforehand in r²SCAN+rVV10 in VASP. The learned potential PET-MAD ranked its faces and endings, and with D3 chose the arrangement, and but for magnetic metals and some other magnets set the film's thinning and inner displacements and each slab's far face, which DFT holds as they are. r²SCAN+rVV10 in our DFT code (PAW, 480 eV, dipole correction) relaxed up to 6 Å on each side of the interface, and the same atoms of each slab alone, for up to three pairs of endings. The values are those of the pair with the highest work of separation less the cost of its two cuts, which is the potential's less what the bare slabs gain in DFT. Band edges are those of the unstrained bulk crystals in HSE06, plus any spin–orbit shift from r²SCAN in VASP, lined up by the atoms' potentials in each slab's middle, and followed to the interface along any field there.", "check_against_measurements": {"summary": "The barriers were compared with published measurements on 249 pairs, whatever face was measured and with a pair's two barriers related by its measured gap, and were 0.45 eV off for electrons and 0.53 for holes (root mean square), with the largest misses on wide gaps. Their differences between two substrates under one metal beat predicting none, though for electrons only narrowly without the gaps of over 5 eV, but those between two metals on one substrate didn't: they were 0.44 eV off against 0.38, though 70% of those measured at 0.2 eV or more had the right sign. The works were compared with those of 62 pairs, mostly from liquid drops on ceramics or glass and then raised by 28% (the median by which the solid metals' calculated surface energies exceed their liquids' measured surface tensions), and were 0.76 J/m² too high on average, most of all on nitrides, SiC and diamond, and their differences were worse than predicting none (1.04 against 0.54 J/m²). The dipole is unchecked. Where two metals' barriers were calculated to differ by 0.65 eV or more, the measured difference was typically a third of that, so a ranking of metals is the calculation's, and may not hold in real contacts. The 25 electron barriers that were calculated at 0.6 eV or less, with 1.5 eV or more for holes, were 0.5 eV too low on average. About a fifth of the library was added after this comparison: most of its magnets, ordered alloys and semimetals, every crystal of over 24 atoms, and those with Pr, Nd or a noble gas. Eleven electron barriers with those metals, seven of them Cr's, were then 0.77 eV off, or 0.43 without Cr on BN, which was 2.2 eV too low. Three more were stopped unfinished.", "properties": {"electron barrier": {"bar": "missed, with an error in a change of substrate of 0.63 eV, against a bar of 0.40 and 1.31 for predicting no change", "least_change_taken_as_resolved": "0.65 eV"}, "hole barrier": {"bar": "missed, with an error in a change of substrate of 0.80 eV, against a bar of 0.40 and 1.71 for predicting no change", "least_change_taken_as_resolved": "0.8 eV"}}, "failed": {"a barrier's change between two metals on one substrate": "an error of 0.44 eV, against a bar of 0.40 and 0.38 for predicting no change", "work of separation": "an error in a change of 1.04 J/m², against a bar of 0.45 and 0.54 for predicting no change"}}, "known_limit": "Against measurements of liquid metals on crystals with a gap, this method's works of separation did worse than predicting no change. They are those of ideal, clean faces, and can be many times the measured ones, above all on diamond, SiC and nitrides. Our DFT code often warns that a k-mesh, which is shifted off Γ, lacks the crystal's symmetry. For 107 bulk crystals with that warning, the HSE06 gaps were within 0.1 eV of VASP's. Its effect on the slabs is untested.", "warnings": ["Nothing tests how far the two crystals would react in time, or whether this interface could be grown. Other faces, endings or oxygen contents can give very different values."], "substrate": {"formula": "BN", "space_group": "F-43m", "lattice_lengths_A": [3.611, 3.611, 3.611], "face": "(110)", "cells_in_the_ending": 1, "outer_planes_before_relaxing": "BN, BN at 1.3 Å, BN at 2.6 Å", "on_the_relaxed_bare_face": "each element's outermost atom lies at a depth of 0.0 Å for N and 0.2 Å for B", "hse06_gap_eV": 5.79, "r2scan_rvv10_gap_without_spin_orbit_coupling_eV": 4.96, "spin_orbit_coupling_included": false, "bare_ionisation_energy_eV": 7.97, "bare_electron_affinity_eV": 2.17}, "film": {"formula": "VRh3", "space_group": "Pm-3m", "lattice_lengths_A": [3.769, 3.769, 3.769], "face": "(110)", "cells_in_the_ending": 1, "outer_planes_before_relaxing": "VRh, Rh₂ at 1.3 Å, VRh at 2.7 Å", "on_the_relaxed_bare_face": "each element's outermost atom lies at a depth of 0.0 Å for Rh and 0.2 Å for V", "note": "The lattice lengths are the unstrained crystal's, and the bare levels the strained film's.", "bare_work_function_eV": 4.34}, "fit": "1 cell of VRh₃(110) on 2 of BN(110), with [001] along [001], in 18.4 Å² and 64 atoms; the film is strained by −4.2% and −4.2% in the plane and +3.4% along its normal", "values": {"electron_barrier_eV": 3.5, "hole_barrier_eV": 2.29, "work_of_separation_J_per_m2": 2.83, "shortest_distance_across_A": 2.09, "interface_dipole_eV": -1.34}, "standard_errors": {}, "definitions": {"electron_barrier_eV": "The substrate's conduction edge less the Fermi level.", "hole_barrier_eV": "The Fermi level less the substrate's valence edge.", "work_of_separation_J_per_m2": "The energy to part the interface into two relaxed slabs, with the film still strained.", "shortest_distance_across_A": "The shortest distance between an atom of the substrate and one of the film.", "interface_dipole_eV": "How far joining raises the film's levels against the substrate's, from where a common vacuum level puts them."}, "search": ["the learned potential PET-MAD, with D3's dispersion, relaxed 30 placings of 3 pairs of endings, and has a work of separation of 3.06 J/m² for this one", "BN ends, before relaxing and in one cell of its face, in BN, BN at 1.3 Å, BN at 2.6 Å", "VRh₃ ends, before relaxing and in one cell of its face, in VRh, Rh₂ at 1.3 Å, VRh at 2.7 Å"], "other_endings": ["in the same DFT with VRh₃ ending in Rh₂, VRh at 1.3 Å, Rh₂ at 2.7 Å, which ranks 0.25 J/m² behind: electron barrier 3.27 eV, hole barrier 2.53 eV, dipole −1.05 eV and work of separation 2.61 J/m², with a bare work function of 4.39 eV for VRh₃ and Rh–N nearest across (its joined cell's furthest atom, of B, moved 0.13 Å)", "in the same DFT with VRh₃ ending in Rh, VRh at 1.3 Å, Rh₂ at 2.7 Å (the cut goes through a plane of Rh₂, and leaves it partly filled, with Rh), which ranks 1.26 J/m² behind: electron barrier 2.86 eV, hole barrier 2.93 eV, dipole −0.91 eV and work of separation 1.74 J/m², with a bare work function of 4.13 eV for VRh₃ and Rh–B nearest across (its joined cell's furthest atom, of Rh, moved 0.67 Å)"], "bonding": "shortest distance across 2.09 Å (V–N, the film's atom first); contacts within 1.17 times their covalent radii and 0.7 Å of both atoms' shortest: V–N 5.4 per nm² at 2.09 Å, Rh–N 5.4 per nm² at 2.10 Å, Rh–B 10.8 per nm² at 2.48 Å, V–B 10.8 per nm² at 2.72 Å", "structure": {"cell_A": [[0.0, 3.611, 0.0], [-5.106, 0.0, 0.0], [0.0, 0.0, 40.32]], "symbols": "B N B N B N B N B N B N B N B N B N B N B N B N B N B N B N B N B N B N B N B N B N B N Rh Rh V Rh Rh Rh V Rh Rh Rh V Rh Rh Rh V Rh Rh Rh V Rh", "substrate_atoms": 44, "positions_from_the_learned_potential_A": [[-2.55, 3.42, 7.1], [-1.28, 2.76, 6.88], [-1.28, 1.8, 8.1], [-2.55, 0.92, 8.12], [-2.55, 3.61, 9.44], [-1.28, 2.71, 9.42], [-1.28, 1.81, 10.69], [-2.55, 0.9, 10.69], [-2.55, 3.61, 11.97], [-1.28, 2.71, 11.97], [-1.28, 1.81, 13.25], [-2.55, 0.9, 13.25], [-2.55, 0.0, 14.52], [-1.28, 2.71, 14.52], [-1.28, 1.81, 15.8], [-2.55, 0.9, 15.8], [-2.56, 3.61, 17.06], [-1.28, 2.71, 17.06], [-1.28, 1.8, 18.33], [-2.56, 0.91, 18.35], [-2.52, 3.56, 19.58], [-1.28, 2.7, 19.57], [-0.0, 3.42, 7.1], [-3.83, 2.76, 6.88], [-3.83, 1.8, 8.1], [-0.0, 0.92, 8.12], [-5.11, 3.61, 9.44], [-3.83, 2.71, 9.42], [-3.83, 1.81, 10.69], [-5.11, 0.9, 10.69], [0.0, 3.61, 11.97], [-3.83, 2.71, 11.97], [-3.83, 1.81, 13.25], [-5.11, 0.9, 13.25], [-5.11, 0.0, 14.52], [-3.83, 2.71, 14.52], [-3.83, 1.81, 15.8], [0.0, 0.9, 15.8], [-5.1, 3.61, 17.06], [-3.83, 2.71, 17.08], [-3.83, 1.81, 18.35], [-5.1, 0.91, 18.35], [-0.03, 3.56, 19.58], [-3.83, 2.74, 19.66], [-5.09, 3.18, 33.44], [-2.58, 3.17, 33.44], [-3.83, 1.37, 32.25], [-1.28, 1.37, 32.09], [-2.56, 3.18, 30.76], [-0.0, 3.18, 30.76], [-1.28, 1.37, 29.45], [-3.83, 1.37, 29.39], [-0.0, 3.18, 28.06], [-2.56, 3.18, 28.06], [-3.83, 1.37, 26.68], [-1.28, 1.37, 26.68], [-2.56, 3.17, 25.32], [-0.0, 3.17, 25.32], [-1.28, 1.37, 23.96], [-3.83, 1.37, 23.94], [-0.01, 3.18, 22.58], [-2.55, 3.18, 22.58], [-3.83, 1.43, 21.29], [-1.29, 1.32, 21.15]], "relaxed_positions_A": [[-2.55, 3.42, 7.1], [-1.28, 2.76, 6.88], [-1.28, 1.8, 8.1], [-2.55, 0.92, 8.12], [-2.55, 3.61, 9.44], [-1.28, 2.71, 9.42], [-1.28, 1.81, 10.69], [-2.55, 0.9, 10.69], [-2.55, 3.61, 11.97], [-1.28, 2.71, 11.97], [-1.28, 1.81, 13.25], [-2.55, 0.9, 13.25], [-2.55, 0.0, 14.52], [-1.28, 2.71, 14.52], [-1.28, 1.81, 15.8], [-2.55, 0.9, 15.8], [-2.56, 3.61, 17.07], [-1.28, 2.71, 17.07], [-1.28, 1.79, 18.34], [-2.56, 0.91, 18.36], [-2.53, 3.55, 19.59], [-1.28, 2.7, 19.58], [-0.0, 3.42, 7.1], [-3.83, 2.76, 6.88], [-3.83, 1.8, 8.1], [-0.0, 0.92, 8.12], [-5.11, 3.61, 9.44], [-3.83, 2.71, 9.42], [-3.83, 1.81, 10.69], [-5.11, 0.9, 10.69], [0.0, 3.61, 11.97], [-3.83, 2.71, 11.97], [-3.83, 1.81, 13.25], [-5.11, 0.9, 13.25], [-5.11, 0.0, 14.52], [-3.83, 2.71, 14.52], [-3.83, 1.81, 15.8], [0.0, 0.9, 15.8], [-5.1, 3.61, 17.07], [-3.83, 2.71, 17.08], [-3.83, 1.8, 18.36], [-5.11, 0.91, 18.36], [-0.03, 3.55, 19.59], [-3.83, 2.74, 19.65], [-5.08, 3.22, 33.51], [-2.58, 3.22, 33.51], [-3.83, 1.42, 32.32], [-1.28, 1.42, 32.16], [-2.55, 3.22, 30.83], [-0.0, 3.22, 30.83], [-1.28, 1.42, 29.52], [-3.83, 1.42, 29.46], [-0.0, 3.22, 28.13], [-2.55, 3.22, 28.13], [-3.83, 1.42, 26.75], [-1.28, 1.42, 26.75], [-2.56, 3.22, 25.39], [-0.0, 3.22, 25.39], [-1.28, 1.42, 24.01], [-3.83, 1.41, 24.02], [-0.01, 3.23, 22.63], [-2.54, 3.23, 22.63], [-3.83, 1.54, 21.36], [-1.28, 1.36, 21.2]], "largest_force_eV_per_A": 0.072}, "run_times": ["structure search with the learned potential PET-MAD and D3 (64 atoms): 182 s on 16 vCPUs (AMD EPYC).", "r²SCAN+rVV10 potentials and edges of a bulk crystal in our DFT code (2 atoms): 5 s on 16 vCPUs (AMD EPYC).", "HSE06 band edges of a bulk crystal in our DFT code (2 atoms): 6 s on 16 vCPUs (AMD EPYC).", "r²SCAN+rVV10 relaxation of a slab in our DFT code, 7 runs (20 to 64 atoms): 58 to 324 s each on 16 vCPUs (AMD EPYC, Intel Xeon).", "r²SCAN+rVV10 single point of a slab in our DFT code, 7 runs (20 to 64 atoms): 28 to 115 s each on 16 vCPUs (Intel Xeon)."]}